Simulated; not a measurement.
{"formula": "Sn(AsO4)F", "space_group": "Pnma", "property": "phonon spectrum", "method": {"name": "harmonic phonons by finite displacements in r²SCAN", "program": "The DFT code for the forces and phonopy 4.13 for the interpolation, with our own scripts for the force constants and sums", "known_error": "In our tests of r²SCAN on insulators without moments, the highest optical frequency at Γ, without any longitudinal shift, was typically 1.3% from the measured one (91 crystals) and the entropy at 298 K 1.2% (62), with nine in ten within about 6 and 4%, but one soft polar mode was 30% too low."}, "notes": ["The force constants are from frozen waves at 8 distinct wavevectors, on a superlattice that is at least 13 Å across.", "The LO–TO splitting is from Born charges and ε∞ found by perturbation theory with r²SCAN.", "The optical frequencies at Γ are without the shift of the longitudinal modes.", "The sums over the modes are given whether or not the crystal survives to each temperature, and leave out anharmonicity and thermal expansion.", "An instability between the calculated wavevectors could be missed, as could a weak one to a uniform strain.", "The Debye temperature is that of a Debye spectrum with the same mean frequency, and can lie far from the usual one, which rests on the sound waves.", "The dispersion's lines are in the reciprocal axes of the conventional cell, and run from Γ up to the wave that doubles the primitive cell. A point with * is interpolated, which is least sure for the lowest branches, and can make a real mode imaginary. At ζ = 0 the longitudinal modes have their shift for that direction.", "Wavevectors q are in the reciprocal axes of the conventional cell.", "The values leave out spin–orbit coupling.", "The remaining notes are on the crystal's structure and ground state.", "The gap in r²SCAN is typically 20 to 30% too narrow, by our tests."], "caution": "Some of these results are doubtful; see the notes after them.", "values": {"has_imaginary_modes": null, "highest_frequency_cm-1": 985, "optical_frequencies_at_gamma_cm-1": [16, 62, 68, 71, 77, 85, 94, 99, 108, 112, 114, 118, 127, 146, 151, 155, 157, 168, 170, 175, 184, 192, 199, 200, 202, 203, 205, 219, 225, 232, 238, 247, 248, 248, 273, 279, 279, 288, 295, 321, 325, 328, 329, 363, 364, 394, 409, 410, 413, 429, 430, 430, 438, 459, 459, 462, 462, 469, 470, 479, 484, 487, 494, 497, 503, 823, 840, 851, 873, 875, 877, 879, 879, 884, 906, 927, 927, 960, 963, 964, 974], "highest_longitudinal_frequency_at_gamma_cm-1": 985, "frequencies_at_zone_boundary_cm-1": {"q = (0, 0, 1/2)": [24, 24, 50, 50, 52, 52, 70, 70, 84, 84, 103, 103, 107, 107, 128, 128, 152, 152, 156, 156, 170, 170, 178, 178, 192, 192, 200, 200, 206, 206, 227, 227, 243, 243, 250, 250, 261, 261, 284, 284, 285, 285, 325, 325, 329, 329, 365, 365, 399, 399, 428, 428, 429, 429, 434, 434, 435, 435, 470, 470, 481, 481, 484, 484, 493, 493, 505, 505, 834, 834, 875, 875, 879, 879, 881, 881, 897, 897, 944, 944, 958, 958, 978, 978], "q = (1/2, 0, 1/2)": [30, 30, 55, 55, 60, 60, 87, 87, 89, 89, 112, 112, 123, 123, 130, 130, 141, 141, 148, 148, 158, 158, 175, 175, 196, 196, 202, 202, 215, 215, 232, 232, 251, 251, 260, 260, 266, 266, 284, 284, 289, 289, 289, 289, 323, 323, 366, 366, 398, 398, 406, 406, 431, 431, 432, 432, 463, 463, 466, 466, 479, 479, 482, 482, 494, 494, 514, 514, 838, 838, 866, 866, 879, 879, 880, 880, 909, 909, 927, 927, 960, 960, 977, 977], "q = (1/2, 0, 0)": [46, 46, 54, 54, 66, 66, 72, 72, 96, 96, 111, 111, 120, 120, 123, 123, 142, 142, 146, 146, 160, 160, 185, 185, 193, 193, 201, 201, 209, 209, 231, 231, 246, 246, 260, 260, 285, 285, 286, 286, 290, 290, 290, 290, 323, 323, 365, 365, 400, 400, 417, 417, 429, 429, 434, 434, 446, 446, 461, 461, 480, 480, 485, 485, 499, 499, 522, 522, 828, 828, 866, 866, 877, 877, 882, 882, 914, 914, 934, 934, 962, 962, 970, 970], "q = (0, 1/2, 1/2)": [48, 48, 48, 48, 71, 71, 100, 100, 114, 114, 120, 120, 136, 136, 155, 155, 156, 156, 162, 162, 164, 164, 165, 165, 203, 203, 218, 218, 225, 225, 230, 230, 248, 248, 262, 262, 268, 268, 275, 275, 291, 291, 321, 321, 332, 332, 337, 337, 371, 371, 378, 378, 402, 402, 428, 428, 433, 433, 478, 478, 480, 480, 500, 500, 501, 501, 503, 503, 818, 818, 833, 833, 876, 876, 876, 876, 950, 950, 950, 950, 964, 964, 976, 976], "q = (0, 1/2, 0)": [54, 54, 74, 74, 86, 86, 93, 93, 108, 108, 112, 112, 134, 134, 152, 152, 156, 156, 156, 156, 166, 166, 176, 176, 200, 200, 205, 205, 233, 233, 239, 239, 249, 249, 250, 250, 264, 264, 270, 270, 301, 301, 320, 320, 334, 334, 344, 344, 371, 371, 380, 380, 404, 404, 413, 413, 460, 460, 462, 462, 478, 478, 494, 494, 497, 497, 509, 509, 819, 819, 840, 840, 875, 875, 878, 878, 948, 948, 956, 956, 959, 959, 979, 979], "q = (1/2, 1/2, 1/2)": [64, 64, 64, 64, 104, 104, 104, 104, 113, 113, 113, 113, 136, 136, 136, 136, 157, 157, 157, 157, 168, 168, 168, 168, 208, 208, 208, 208, 240, 240, 240, 240, 260, 260, 260, 260, 274, 274, 274, 274, 292, 292, 292, 292, 332, 332, 332, 332, 371, 371, 371, 371, 404, 404, 404, 404, 470, 470, 470, 470, 491, 491, 491, 491, 502, 502, 502, 502, 828, 828, 828, 828, 874, 874, 874, 874, 953, 953, 953, 953, 966, 966, 966, 966], "q = (1/2, 1/2, 0)": [71, 71, 71, 71, 102, 102, 102, 102, 115, 115, 115, 115, 132, 132, 132, 132, 162, 162, 162, 162, 169, 169, 169, 169, 201, 201, 201, 201, 235, 235, 235, 235, 258, 258, 258, 258, 281, 281, 281, 281, 292, 292, 292, 292, 337, 337, 337, 337, 372, 372, 372, 372, 410, 410, 410, 410, 458, 458, 458, 458, 489, 489, 489, 489, 508, 508, 508, 508, 826, 826, 826, 826, 879, 879, 879, 879, 952, 952, 952, 952, 968, 968, 968, 968]}, "dispersion_cm-1": {"(ζ, 0, 0)": {"ζ = 0": [0, 0, 0, 16, 62, 68, 71, 77, 85, 94, 100, 109, 113, 114, 118, 127, 146, 151, 157, 168, 169, 170, 175, 184, 192, 199, 200, 202, 204, 205, 219, 225, 238, 247, 248, 248, 273, 279, 279, 281, 288, 295, 321, 325, 328, 329, 363, 364, 394, 409, 410, 413, 429, 430, 430, 438, 459, 462, 462, 466, 470, 479, 481, 484, 487, 494, 503, 544, 823, 840, 851, 875, 877, 879, 879, 884, 906, 921, 927, 942, 960, 963, 964, 977], "ζ = 1/4*": [25, 30, 35, 57, 63, 68, 76, 78, 86, 94, 103, 104, 106, 124, 125, 126, 139, 147, 154, 156, 165, 165, 184, 184, 189, 197, 200, 202, 204, 215, 218, 228, 239, 245, 258, 265, 265, 273, 283, 283, 288, 295, 313, 316, 321, 327, 364, 365, 396, 404, 414, 415, 429, 429, 431, 437, 451, 452, 462, 464, 475, 480, 482, 485, 495, 499, 505, 538, 824, 835, 857, 872, 877, 878, 881, 884, 908, 919, 929, 939, 961, 963, 965, 975], "ζ = 1/2": [46, 46, 54, 54, 66, 66, 72, 72, 96, 96, 111, 111, 120, 120, 123, 123, 142, 142, 146, 146, 160, 160, 185, 185, 193, 193, 201, 201, 209, 209, 231, 231, 246, 246, 260, 260, 285, 285, 286, 286, 290, 290, 290, 290, 323, 323, 365, 365, 400, 400, 417, 417, 429, 429, 434, 434, 446, 446, 461, 461, 480, 480, 485, 485, 499, 499, 522, 522, 828, 828, 866, 866, 877, 877, 882, 882, 914, 914, 934, 934, 962, 962, 970, 970]}, "(0, ζ, 0)": {"ζ = 0": [0, 0, 0, 16, 62, 68, 71, 77, 85, 94, 99, 109, 113, 114, 118, 127, 146, 151, 155, 157, 170, 171, 175, 184, 192, 199, 202, 203, 205, 219, 225, 232, 235, 247, 248, 248, 256, 273, 279, 279, 288, 295, 321, 325, 328, 351, 363, 364, 394, 409, 410, 413, 429, 430, 438, 449, 459, 459, 462, 462, 469, 470, 479, 484, 487, 494, 497, 503, 823, 840, 851, 873, 875, 879, 879, 884, 906, 927, 927, 960, 963, 964, 974, 985], "ζ = 1/4*": [30, 34, 66, 69, 79, 79, 94, 96, 97, 100, 100, 110, 111, 129, 138, 144, 145, 152, 155, 162, 162, 170, 170, 177, 184, 199, 200, 206, 208, 234, 236, 236, 238, 246, 248, 250, 260, 266, 277, 278, 291, 299, 314, 328, 333, 345, 354, 363, 395, 396, 398, 400, 411, 412, 413, 413, 459, 461, 461, 464, 482, 482, 485, 488, 495, 496, 497, 509, 826, 828, 832, 864, 875, 876, 878, 879, 926, 941, 941, 960, 960, 964, 976, 983], "ζ = 1/2": [54, 54, 74, 74, 86, 86, 93, 93, 108, 108, 112, 112, 134, 134, 152, 152, 156, 156, 156, 156, 166, 166, 176, 176, 200, 200, 205, 205, 233, 233, 239, 239, 249, 249, 250, 250, 264, 264, 270, 270, 301, 301, 320, 320, 334, 334, 344, 344, 371, 371, 380, 380, 404, 404, 413, 413, 460, 460, 462, 462, 478, 478, 494, 494, 497, 497, 509, 509, 819, 819, 840, 840, 875, 875, 878, 878, 948, 948, 956, 956, 959, 959, 979, 979]}, "(0, 0, ζ)": {"ζ = 0": [0, 0, 0, 16, 62, 68, 71, 77, 85, 94, 99, 109, 113, 114, 118, 127, 146, 151, 155, 160, 168, 170, 175, 184, 192, 199, 200, 202, 203, 205, 219, 225, 232, 238, 247, 248, 248, 273, 279, 279, 295, 298, 321, 328, 329, 331, 363, 364, 394, 410, 413, 429, 430, 430, 438, 447, 459, 459, 462, 462, 469, 470, 484, 485, 492, 494, 497, 503, 823, 840, 873, 875, 877, 877, 879, 879, 884, 927, 927, 960, 960, 963, 973, 974], "ζ = 1/4*": [8, 22, 32, 32, 51, 71, 75, 80, 80, 88, 93, 110, 111, 113, 119, 125, 150, 154, 157, 164, 166, 167, 172, 187, 190, 194, 200, 202, 203, 206, 221, 225, 237, 246, 247, 249, 249, 274, 277, 280, 292, 294, 322, 328, 328, 331, 364, 365, 395, 404, 421, 429, 430, 431, 437, 439, 440, 443, 468, 468, 477, 478, 484, 484, 490, 499, 500, 501, 827, 838, 874, 875, 878, 879, 879, 882, 883, 916, 933, 955, 959, 959, 975, 978], "ζ = 1/2": [24, 24, 50, 50, 52, 52, 70, 70, 84, 84, 103, 103, 107, 107, 128, 128, 152, 152, 156, 156, 170, 170, 178, 178, 192, 192, 200, 200, 206, 206, 227, 227, 243, 243, 250, 250, 261, 261, 284, 284, 285, 285, 325, 325, 329, 329, 365, 365, 399, 399, 428, 428, 429, 429, 434, 434, 435, 435, 470, 470, 481, 481, 484, 484, 493, 493, 505, 505, 834, 834, 875, 875, 879, 879, 881, 881, 897, 897, 944, 944, 958, 958, 978, 978]}}, "density_of_states": {"bin_width_cm-1": 50, "percent_of_modes": [2, 9, 10, 11, 9, 11, 5, 5, 7, 10, 3, 0, 0, 0, 0, 0, 4, 6, 3, 6]}, "mean_frequency_cm-1": 389, "mean_frequency_by_element_cm-1": {"Sn": 214, "As": 339, "O": 468, "F": 299}, "debye_temperature_of_the_mean_frequency_K": 747, "widest_gap_cm-1": 274, "branch_groups": [{"branches": 68, "range_cm-1": [0, 544], "kinetic_energy_percent": {"O": 50, "F": 18, "Sn": 18, "As": 15}}, {"branches": 16, "range_cm-1": [818, 985], "kinetic_energy_percent": {"O": 89, "As": 10}}], "zero_point_energy_meV_per_atom": 72.4, "vibrational_free_energy_meV_per_atom": {"50 K": 72, "100 K": 70, "200 K": 60, "298 K": 42, "600 K": -47, "1000 K": -219}, "vibrational_entropy_J_per_K_mol_atoms": {"50 K": 1.8, "100 K": 5.8, "200 K": 13.9, "298 K": 20.6, "600 K": 35.1, "1000 K": 47.0}, "isochoric_heat_capacity_J_per_K_mol_atoms": {"50 K": 3.5, "100 K": 8.5, "200 K": 14.9, "298 K": 18.4, "600 K": 22.6, "1000 K": 24.0}, "isochoric_specific_heat_at_298_K_J_per_g_K": 0.465, "mean_on_site_force_constant_N_per_m": {"Sn": 464, "As": 804, "O": 296, "F": 126}, "rms_displacement_along_one_axis_at_298_K_Å": null, "rms_displacement_along_one_axis_at_0_K_Å": null, "rms_displacement_by_axis_at_298_K_Å": null}, "structure": {"cell": {"a": 7.867, "b": 6.596, "c": 7.503}, "sites": [["Sn", "4c", 0.1234, 0.25, 0.2479], ["As", "4c", 0.3732, 0.25, 0.8711], ["O", "4c", 0.0532, 0.25, 0.5062], ["O", "4c", 0.1934, 0.25, 0.9911], ["O", "8d", 0.1262, 0.5519, 0.2312], ["F", "4c", 0.3732, 0.25, 0.3324]], "relaxed_in": "r²SCAN", "starting_structure": "a guess, made by putting other elements into another crystal's structure, and relaxing or resizing it with learned potentials"}, "ground_state": {"method": "r²SCAN", "program": "dft", "energy_above_hull_meV_per_atom": 0, "magnetic_order": "none"}, "notes_on_the_results": {"notes": ["The zone's boundary is listed only where a wave doubles the cell. The softest mode there has 79% of its kinetic energy on O and 14% on F. O moves furthest.", "A mode at Γ or on the zone's boundary is too soft, beside the calculation's noise, to be sure of its frequency or that it's real, so the displacements are unsettled and may be far off, and the sums at 50 to 200 K are less sure than the rest."]}, "run_times": {"this_property": ["r²SCAN single point (28 atoms, 4×4×4 k-mesh): 45 s on 4 vCPUs (AMD EPYC).", "r²SCAN single point, 109 runs: from 15 s (28 atoms, 4×4×4 k-mesh) to 41 s (56 atoms, 32 k-points) on 16 vCPUs (AMD EPYC), summing to 54 min.", "r²SCAN DFPT permittivity and Born charges with their ground state (28 atoms, 36 k-points, further k-points of its own for the field's response): 40 s on 16 vCPUs (AMD EPYC).", "phonopy, phonon spectrum and thermal properties from given force constants (28 atoms): 5 s on 4 vCPUs (AMD EPYC).", "phonopy, phonon density of states from given force constants (28 atoms): 3 s on 4 vCPUs (AMD EPYC).", "phonopy, phonon dispersion from given force constants (28 atoms): 2 s on 4 vCPUs (AMD EPYC).", "Together these used 15 vCPU-hours."]}}